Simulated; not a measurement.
{"formula": "KNaCeF6", "space_group": "P-3", "property": "effective masses", "method": {"name": "r²SCAN without spin–orbit coupling or phonons, as the bare bands' conductivity masses, averaged over each edge's carriers at 300 K", "program": "The DFT code and BoltzTraP2 26.3.1"}, "notes": ["A carrier's mass is the harmonic mean over directions.", "The distance to the next band is the least at one k-point, among the states within 0.1 eV of the edge.", "A density-of-states mass gives the effective density of states at 300 K, and can lie under the conductivity mass where a band isn't parabolic.", "Values are capped at 50 mₑ. A heavier mass is only rough, and the interpolation's noise can make it far too light.", "Coordinates of k are in the reciprocal axes of the conventional cell.", "The remaining notes are on the crystal's structure and ground state.", "The gap of a halide in r²SCAN is typically 25 to 35% too narrow, by our tests."], "caution": "Some of these results are doubtful; see the notes after them.", "structure": {"cell": {"a": 6.22, "c": 7.673}, "sites": [["K", "2d", "1/3", "2/3", 0.112], ["Na", "2c", 0, 0, 0.2802], ["Ce", "2d", "1/3", "2/3", 0.6196], ["F", "6g", 0.0804, 0.39, 0.404], ["F", "6g", 0.1108, 0.3853, 0.8186]], "relaxed_in": "r²SCAN", "starting_structure": "a guess, made by putting other elements into another crystal's structure, and relaxing or resizing it with learned potentials"}, "values": {"electron_mass_mₑ": "over 50", "electron_masses_by_direction_mₑ": {"in the ab plane": 36, "along c": "over 50"}, "electron_density_of_states_mass_mₑ": 23, "effective_density_of_conduction_states_at_300_K_per_cm3": 2.8e+21, "conduction_bottom_at": "A", "distance_to_the_next_conduction_band_eV": 0.0, "hole_mass_mₑ": 14, "hole_masses_by_direction_mₑ": {"in the ab plane": 13, "along c": 16}, "hole_density_of_states_mass_mₑ": 24, "effective_density_of_valence_states_at_300_K_per_cm3": 2.9e+21, "valence_top_at": "near k = (0.17, 0.33, 0.42)", "distance_to_the_next_valence_band_eV": 0.0}, "ground_state": {"method": "r²SCAN", "program": "dft", "energy_above_hull_meV_per_atom": 0, "magnetic_order": "none"}, "notes_on_the_results": {"notes": ["Electrons, whose edge lies at A: 36.0 mₑ in the ab plane and 75000 along c, with a harmonic mean of 54. Their density-of-states mass, with all bands and valleys, is 23.0 mₑ. At the edge's own wavevector, the next band lies 0.09 eV higher. Among the states within 0.1 eV of the edge, that vertical distance falls to zero.", "With spin–orbit coupling the conduction bottom is at Γ, so the electrons' masses may differ from these.", "The conduction band may be cerium's 4f, which r²SCAN misplaces."], "on_the_method": {"known_error": "We have no test on bands as narrow as its electrons' and holes', whose masses depend strongly on the functional, and whose real carriers often hop as small polarons."}}, "run_times": {"this_property": ["r²SCAN single point with band energies, 4 runs (18 atoms, 36 k-points): from 13 s (bands at 52 k-points) to 47 s (bands at 320 k-points) on 16 vCPUs (Intel Xeon), summing to 2.0 min.", "r²SCAN single point with band energies (18 atoms, 36 k-points, bands at 2 k-points): 16 s on 4 vCPUs (Intel Xeon).", "BoltzTraP2, band interpolation and Boltzmann transport (18 atoms, 25 bands, 254 irreducible k-points): 9 s on 4 vCPUs (AMD EPYC).", "Together these used 34 vCPU-minutes."]}}